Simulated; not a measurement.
{"series": "Adsorption of pyridine on AlN(0001)", "what_changes": "how the surface is ended", "about": "These values are gathered from the members' own records, and the series may have further members that aren't given here. A pair of members is compared in the methods that have both. The methods disagree on it if two put it in opposite orders, each by more than any stated margin, and it's otherwise too close to tell if one is within that margin. Signs are counted likewise. A percentage is null where the mean size is within the margin. Agreement between methods doesn't show that they're right.", "quantities": [{"quantity": "adsorption energy, in eV", "methods_and_checks": ["Plane-wave PAW DFT, with one adsorbate in a periodic slab's cell. A learned potential proposed the poses, r²SCAN+rVV10 relaxed the best, and the other functionals took its lowest structure, which they relaxed again on metals and left as it was elsewhere, so another form may be lower in them. Each value is for the lowest structure found in which the adsorbate stays whole, counted from the clean slab and the free adsorbate, and is negative for binding. A member that reacted in every start, or in effect in its lowest structure, is missing. Reactions weren't searched for and no barrier was calculated, so a member with no remark on a lower product may be only metastable too. Members can also differ in their cell, as each one's coverage shows, and unlike surfaces in their slab's thickness and in how fully they're ended."], "members": [{"member": "AlN(0001), with three F for every four top Al atoms", "note": "1.0 per nm²; N bonded to the surface's Al at 1.96 Å, with 7 Al–F bonds of the slab opened; its class is unchecked against measurements", "r²SCAN+rVV10": -2.43, "rev-vdW-DF2": -2.1, "RPBE-D3": -2.17, "HSE06-D3": -2.52, "ωB97M-V": -2.28}, {"member": "AlN(0001), with NH₂ on three in four of the top Al atoms and NH₃ on the rest", "note": "1.0 per nm²; no bond to the surface; its class is unchecked against measurements", "r²SCAN+rVV10": -0.53, "rev-vdW-DF2": -0.44, "RPBE-D3": -0.53, "HSE06-D3": -0.52, "ωB97M-V": -0.6}, {"member": "AlN(0001), with OH on three in four of the top Al atoms and H₂O on the rest", "note": "1.0 per nm²; hydrogen-bonded; counted from a metastable form of the clean slab; its class is unchecked against measurements", "r²SCAN+rVV10": -0.61, "rev-vdW-DF2": -0.55, "RPBE-D3": -0.57, "HSE06-D3": -0.61, "ωB97M-V": -0.55}], "agreement": {"margin": 0.05, "all methods": {"on_each_member's_sign": {"agree": 3, "disagree": 0}, "on_each_pair's_order": {"agree": 2, "disagree": 0, "too_close_to_tell": 1}}, "rev-vdW-DF2 against r²SCAN+rVV10": {"on_each_member's_sign": {"agree": 3, "disagree": 0}, "on_each_pair's_order": {"agree": 3, "disagree": 0}, "mean_difference": 0.16, "mean_absolute_difference_as_percent_of_the_mean_size": 13.4, "mean_absolute_difference_in_changes_between_members_as_percent_of_their_mean_size": 14.2}, "RPBE-D3 against r²SCAN+rVV10": {"on_each_member's_sign": {"agree": 3, "disagree": 0}, "on_each_pair's_order": {"agree": 2, "disagree": 0, "too_close_to_tell": 1}, "mean_difference": 0.1, "mean_absolute_difference_as_percent_of_the_mean_size": 8.4, "mean_absolute_difference_in_changes_between_members_as_percent_of_their_mean_size": 13.7}, "HSE06-D3 against r²SCAN+rVV10": {"on_each_member's_sign": {"agree": 3, "disagree": 0}, "on_each_pair's_order": {"agree": 3, "disagree": 0}, "mean_difference": -0.0267, "mean_absolute_difference_as_percent_of_the_mean_size": 2.8, "mean_absolute_difference_in_changes_between_members_as_percent_of_their_mean_size": 5.3}, "ωB97M-V against r²SCAN+rVV10": {"on_each_member's_sign": {"agree": 3, "disagree": 0}, "on_each_pair's_order": {"agree": 2, "disagree": 0, "too_close_to_tell": 1}, "mean_difference": 0.0467, "mean_absolute_difference_as_percent_of_the_mean_size": 7.8, "mean_absolute_difference_in_changes_between_members_as_percent_of_their_mean_size": 11.6}}}]}